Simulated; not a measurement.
{"formula": "LiBa3TcO6", "space_group": "C2/c", "property": "magnetic ordering temperature, exchange couplings and magnons", "method": {"name": "r²SCAN fit to collinear orders' energies, with a classical Monte Carlo", "program": "The DFT code and UppASD 6.0.2", "known_error": "On insulators in our tests, it came within a quarter of the measured ordering temperature for 8 of 17, and was mostly too high."}, "notes": ["These values belong to the calculated collinear order, which may well not be the real one, and another order would have others.", "The couplings are from the energies of collinear orders, with the relaxed crystal held. 13 runs were made, in cells of up to 88 atoms. The k-meshes have 16 to 36 points.", "The Curie–Weiss temperature is much rougher than an ordering temperature, and can have the wrong sign where couplings compete.", "A coupling's neighbours are the number of such pairs that an atom of its first site has, on average.", "With the same couplings, quantum spins S would have mean-field and Curie–Weiss temperatures (S + 1)/S times as large as these classical ones.", "The remaining notes are on the crystal's structure and ground state.", "r²SCAN can choose the wrong magnetic order, or give one to a crystal that really has none."], "caution": "Some of these results are doubtful; see the notes after them.", "values": {"curie_temperature_K": null, "mean_field_temperature_K": null, "curie_weiss_temperature_K": 30, "model_keeps_the_order": null, "magnon_bandwidth_meV": null, "mean_spins_with_what_they_induce_μB": {"Tc": 2.0}, "chief_couplings": [{"pair": "Tc–Tc", "distance_Å": 5.73, "neighbours": 2, "J_meV": 2.88}, {"pair": "Tc–Tc", "distance_Å": 6.16, "neighbours": 4, "J_meV": 0.95}, {"pair": "Tc–Tc", "distance_Å": 6.23, "neighbours": 2, "J_meV": -0.44}, {"pair": "Tc–Tc", "distance_Å": 7.06, "neighbours": 2, "J_meV": -0.43}]}, "structure": {"cell": {"a": 9.764, "b": 10.202, "c": 6.924, "beta": 95.08}, "sites": [["Li", "4e", 0, 0.7392, 0.25], ["Ba", "4e", 0, 0.1074, 0.25], ["Ba", "8f", 0.1742, 0.4289, 0.3917], ["Tc", "4c", 0.25, 0.25, 0], ["O", "8f", 0.067, 0.3399, 0.0325], ["O", "8f", 0.1428, 0.0951, 0.9136], ["O", "8f", 0.2347, 0.3136, 0.7334]], "relaxed_in": "r²SCAN", "starting_structure": "a guess, made by putting other elements into another crystal's structure, and relaxing or resizing it with learned potentials"}, "ground_state": {"method": "r²SCAN", "program": "dft", "energy_above_hull_meV_per_atom": 4, "magnetic_order": "ferromagnetic", "kind_of_order_is_decided_in_this_method": false}, "notes_on_the_results": {"notes": ["They are fitted to E = −Σ J e·e over pairs of unit vectors, so a positive J favours parallel spins. There are 6 couplings, out to 7.1 Å, which take in those of longer bonds. Of the couplings, 2 are too small to tell from none, and taken as none. The fit misses the energies by 0.21 meV per spin, where those energies span 9.0 meV per spin. So large a misfit could hide weak couplings that matter, so the results are rough.", "All of one atom's couplings add up to: Tc +7.82 meV.", "Cooled in UppASD, the model ends in a spiral with a period of about 22 Å, 0.11 meV per spin below this order. That gain is 2.8% of the cooled state's energy. In that state the Tc–Tc pairs at 6.16 Å that are parallel in this order have a mean cosine of +0.77, and the Tc–Tc pairs at 6.23 Å that are parallel in this order have a mean cosine of −0.17. The gain is under twice what the fit misses its own energies by, so it doesn't show which state is really lower.", "In a classical Monte Carlo (UppASD) the cooled state orders at 16 K, against 31 K in mean field. Since that state isn't the collinear order that was calculated, neither of its temperatures is given as a value.", "The remaining notes are on the crystal's structure and ground state.", "The crystal's relaxation began in space group R-3c with 22 atoms in the primitive cell, and didn't keep that symmetry.", "Without a U, the gap in r²SCAN of a compound with moments on an open d shell can be several times too narrow."]}, "run_times": {"this_property": ["r²SCAN single point, 13 runs (spin-polarised): from 20 s (44 atoms, 36 k-points) to 99 s (88 atoms, 16 k-points) on 16 vCPUs (Intel Xeon), summing to 13 min.", "UppASD, classical Heisenberg Monte Carlo temperature scan with the model's ground state (4 spins and 20 couplings per cell, supercells of some thousands of spins): 29 s on 16 vCPUs (AMD EPYC).", "Together these used 3.5 vCPU-hours."]}}